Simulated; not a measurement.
{"material": "P6₃/mmc Mo₂GaC(10-10) on F-43m InP(110)", "family": "metals on semiconductors and insulators", "design": {"substrate": "InP", "film": "Mo2GaC", "fit": 1}, "method": "One abrupt interface between two stoichiometric slabs in vacuum, at 0 K, with the film strained to the substrate. Indices are on the axes of each space group's standard setting. Each crystal was relaxed beforehand in r²SCAN+rVV10 in VASP. The learned potential PET-MAD ranked its faces and endings, and with D3 chose the arrangement, and but for magnetic metals and some other magnets set the film's thinning and inner displacements and each slab's far face, which DFT holds as they are. r²SCAN+rVV10 in our DFT code (PAW, 480 eV, dipole correction) relaxed up to 6 Å on each side of the interface, and the same atoms of each slab alone, for up to three pairs of endings. The values are those of the pair with the highest work of separation less the cost of its two cuts, which is the potential's less what the bare slabs gain in DFT. Band edges are those of the unstrained bulk crystals in HSE06, plus any spin–orbit shift from r²SCAN in VASP, lined up by the atoms' potentials in each slab's middle, and followed to the interface along any field there.", "check_against_measurements": {"summary": "The barriers were compared with published measurements on 249 pairs, whatever face was measured and with a pair's two barriers related by its measured gap, and were 0.45 eV off for electrons and 0.53 for holes (root mean square), with the largest misses on wide gaps. Their differences between two substrates under one metal beat predicting none, though for electrons only narrowly without the gaps of over 5 eV, but those between two metals on one substrate didn't: they were 0.44 eV off against 0.38, though 70% of those measured at 0.2 eV or more had the right sign. The works were compared with those of 62 pairs, mostly from liquid drops on ceramics or glass and then raised by 28% (the median by which the solid metals' calculated surface energies exceed their liquids' measured surface tensions), and were 0.76 J/m² too high on average, most of all on nitrides, SiC and diamond, and their differences were worse than predicting none (1.04 against 0.54 J/m²). The dipole is unchecked. Where two metals' barriers were calculated to differ by 0.65 eV or more, the measured difference was typically a third of that, so a ranking of metals is the calculation's, and may not hold in real contacts. The 25 electron barriers that were calculated at 0.6 eV or less, with 1.5 eV or more for holes, were 0.5 eV too low on average. About a fifth of the library was added after this comparison: most of its magnets, ordered alloys and semimetals, every crystal of over 24 atoms, and those with Pr, Nd or a noble gas. Eleven electron barriers with those metals, seven of them Cr's, were then 0.77 eV off, or 0.43 without Cr on BN, which was 2.2 eV too low. Three more were stopped unfinished.", "properties": {"electron barrier": {"bar": "missed, with an error in a change of substrate of 0.63 eV, against a bar of 0.40 and 1.31 for predicting no change", "least_change_taken_as_resolved": "0.65 eV"}, "hole barrier": {"bar": "missed, with an error in a change of substrate of 0.80 eV, against a bar of 0.40 and 1.71 for predicting no change", "least_change_taken_as_resolved": "0.8 eV"}}, "failed": {"a barrier's change between two metals on one substrate": "an error of 0.44 eV, against a bar of 0.40 and 0.38 for predicting no change", "work of separation": "an error in a change of 1.04 J/m², against a bar of 0.45 and 0.54 for predicting no change"}}, "known_limit": "Against measurements of liquid metals on crystals with a gap, this method's works of separation did worse than predicting no change. They are those of ideal, clean faces, and can be many times the measured ones, above all on diamond, SiC and nitrides. Our DFT code often warns that a k-mesh, which is shifted off Γ, lacks the crystal's symmetry. For 107 bulk crystals with that warning, the HSE06 gaps were within 0.1 eV of VASP's. Its effect on the slabs is untested.", "warnings": ["Nothing tests how far the two crystals would react in time, or whether this interface could be grown. Other faces, endings or oxygen contents can give very different values."], "caution": "Some of these results are doubtful; see the notes after them.", "substrate": {"formula": "InP", "space_group": "F-43m", "lattice_lengths_A": [5.886, 5.886, 5.886], "face": "(110)", "cells_in_the_ending": 1, "outer_planes_before_relaxing": "InP, InP at 2.1 Å", "on_the_relaxed_bare_face": "each element's outermost atom lies at a depth of 0.0 Å for P and 0.7 Å for In", "hse06_gap_eV": 1.38, "r2scan_rvv10_gap_without_spin_orbit_coupling_eV": 1.06, "spin_orbit_coupling_included": true, "bare_ionisation_energy_eV": 5.61, "bare_electron_affinity_eV": 4.23}, "film": {"formula": "Mo2GaC", "space_group": "P6_3/mmc", "lattice_lengths_A": [3.046, 3.046, 13.104], "face": "(10-10)", "cells_in_the_ending": 1, "outer_planes_before_relaxing": "Ga, Mo₂ at 0.9 Å, C₂ at 1.8 Å, Mo₂Ga at 2.6 Å", "on_the_relaxed_bare_face": "each element's outermost atom lies at a depth of 0.0 Å for Ga, 1.1 Å for Mo and 1.6 Å for C", "note": "The lattice lengths are the unstrained crystal's, and the bare levels the strained film's.", "bare_work_function_eV": 4.38}, "fit": "2 cells of Mo₂GaC(10-10) on 3 of InP(110), with [1-210] along [001], in 73.5 Å² and 146 atoms; the film is strained by −3.4% and −4.7% in the plane and +4.5% along its normal", "values": {"electron_barrier_eV": 0.18, "hole_barrier_eV": 1.21, "work_of_separation_J_per_m2": 1.02, "shortest_distance_across_A": 2.45, "interface_dipole_eV": -0.03}, "standard_errors": {"electron_barrier_eV": 0.2, "hole_barrier_eV": 0.2, "interface_dipole_eV": 0.2}, "definitions": {"electron_barrier_eV": "The substrate's conduction edge less the Fermi level.", "hole_barrier_eV": "The Fermi level less the substrate's valence edge.", "work_of_separation_J_per_m2": "The energy to part the interface into two relaxed slabs, with the film still strained.", "shortest_distance_across_A": "The shortest distance between an atom of the substrate and one of the film.", "interface_dipole_eV": "How far joining raises the film's levels against the substrate's, from where a common vacuum level puts them.", "standard_errors": "Rough allowances for tied endings, a field in a slab, charge in r²SCAN's bands or a semimetal's gap on the k-mesh. They aren't statistical, and leave out the method's own error."}, "search": ["the learned potential PET-MAD, with D3's dispersion, relaxed 32 placings, and has a work of separation of 1.25 J/m² for this one", "InP ends, before relaxing and in one cell of its face, in InP, InP at 2.1 Å", "Mo₂GaC ends, before relaxing and in one cell of its face, in Ga, Mo₂ at 0.9 Å, C₂ at 1.8 Å, Mo₂Ga at 2.6 Å"], "other_endings": [], "bonding": "shortest distance across 2.45 Å (Mo–P, the film's atom first); contacts within 1.17 times their covalent radii and 0.7 Å of both atoms' shortest: Mo–P 5.4 per nm² at 2.45–2.64 Å, Ga–In 2.7 per nm² at 2.75–2.87 Å, Mo–In 2.7 per nm² at 2.83 Å", "structure": {"cell_A": [[0.0, 5.886, 0.0], [-12.486, 0.0, 0.0], [0.0, 0.0, 50.4]], "symbols": "In P In P In P In P In P In P In P In P In P In P In P In P In P In P In P In P In P In P In P In P In P In P In P In P In P In P In P In P In P In P In P In P In P Ga Mo Mo C C Mo Mo Ga Mo Mo Ga C C Mo Mo Ga Mo Mo Ga C C Mo Mo Ga Mo Mo Ga C C Mo Mo Ga Mo Mo Ga C C Mo Mo Ga Ga Mo Mo C C Mo Mo Ga Mo Mo Ga C C Mo Mo Ga Mo Mo Ga C C Mo Mo Ga Mo Mo Ga C C Mo Mo Ga Mo Mo Ga C C Mo Mo Ga", "substrate_atoms": 66, "positions_from_the_learned_potential_A": [[-8.33, 5.47, 7.47], [-6.24, 4.23, 6.81], [-6.24, 2.93, 9.03], [-8.32, 1.47, 9.13], [-8.32, 5.87, 11.22], [-6.24, 4.38, 11.16], [-6.24, 2.94, 13.27], [-8.32, 1.47, 13.27], [-8.32, 0.0, 15.35], [-6.24, 4.41, 15.35], [-6.24, 2.94, 17.43], [-8.32, 1.47, 17.43], [-8.32, 0.0, 19.51], [-6.24, 4.41, 19.51], [-6.24, 2.94, 21.59], [-8.32, 1.47, 21.59], [-8.39, 0.02, 23.69], [-6.29, 4.43, 23.67], [-6.37, 2.86, 25.67], [-8.42, 1.41, 25.83], [-8.43, 5.8, 27.95], [-6.26, 4.18, 27.89], [-4.16, 5.47, 7.47], [-2.08, 4.23, 6.81], [-2.08, 2.93, 9.03], [-4.16, 1.47, 9.13], [-4.16, 5.87, 11.22], [-2.08, 4.38, 11.16], [-2.08, 2.94, 13.27], [-4.16, 1.47, 13.27], [-4.16, 0.0, 15.35], [-2.08, 4.41, 15.35], [-2.08, 2.94, 17.43], [-4.16, 1.47, 17.43], [-4.16, 0.0, 19.51], [-2.08, 4.41, 19.51], [-2.08, 2.94, 21.59], [-4.16, 1.47, 21.59], [-4.17, 5.83, 23.59], [-2.05, 4.43, 23.67], [-1.97, 2.86, 25.68], [-4.17, 1.53, 25.59], [-4.2, 5.6, 27.29], [-2.12, 4.18, 27.89], [-0.0, 5.47, 7.47], [-10.41, 4.23, 6.81], [-10.4, 2.93, 9.03], [-12.48, 1.47, 9.13], [-12.48, 5.87, 11.22], [-10.4, 4.38, 11.16], [-10.41, 2.94, 13.27], [0.0, 1.47, 13.27], [0.0, 0.0, 15.35], [-10.41, 4.41, 15.35], [-10.41, 2.94, 17.43], [0.0, 1.47, 17.43], [0.0, 0.0, 19.51], [-10.41, 4.41, 19.51], [-10.41, 2.94, 21.59], [0.0, 1.47, 21.59], [-12.43, 0.02, 23.69], [-10.41, 4.36, 23.72], [-10.41, 3.05, 25.94], [-12.41, 1.41, 25.83], [-12.42, 5.8, 27.94], [-10.43, 4.25, 28.18], [-10.42, 1.51, 43.59], [-12.27, 0.04, 42.39], [-8.56, 0.04, 42.39], [-7.22, 1.51, 41.91], [-1.13, 1.51, 41.91], [-2.16, 0.04, 40.86], [-6.19, 0.04, 40.85], [-10.41, 0.04, 40.64], [-12.46, 4.46, 39.89], [-8.37, 4.46, 39.89], [-4.18, 4.46, 40.08], [-7.14, 0.04, 39.06], [-1.2, 0.04, 39.06], [-2.24, 1.51, 38.03], [-6.1, 1.51, 38.03], [-10.42, 1.51, 38.17], [-12.4, 0.05, 37.22], [-8.43, 0.03, 37.22], [-4.17, 0.04, 37.14], [-7.29, 1.51, 36.27], [-1.05, 1.51, 36.27], [-2.18, 0.04, 35.33], [-6.16, 0.05, 35.33], [-10.42, 0.04, 35.42], [-12.38, 4.45, 34.52], [-8.45, 4.45, 34.52], [-4.17, 4.45, 34.33], [-7.36, 0.0, 33.49], [-0.98, 0.01, 33.49], [-2.08, 1.51, 32.6], [-6.26, 1.51, 32.6], [-10.42, 1.52, 32.69], [-12.34, 0.05, 31.79], [-8.49, 0.05, 31.79], [-4.17, 0.22, 31.81], [-7.6, 4.46, 30.69], [-0.74, 4.46, 30.69], [-1.98, 0.02, 29.9], [-6.36, 0.02, 29.9], [-4.17, 4.44, 29.96], [-10.42, 4.46, 43.59], [-12.27, 2.98, 42.39], [-8.56, 2.98, 42.39], [-7.22, 4.45, 41.91], [-1.13, 4.46, 41.91], [-2.16, 2.98, 40.86], [-6.19, 2.98, 40.85], [-10.41, 2.98, 40.64], [-12.46, 1.51, 39.89], [-8.37, 1.51, 39.89], [-4.18, 1.52, 40.08], [-7.14, 2.98, 39.06], [-1.2, 2.98, 39.06], [-2.24, 4.46, 38.03], [-6.1, 4.45, 38.03], [-10.42, 4.46, 38.17], [-12.4, 2.99, 37.22], [-8.43, 2.98, 37.22], [-4.17, 2.99, 37.14], [-7.29, 4.46, 36.27], [-1.05, 4.46, 36.27], [-2.18, 2.98, 35.33], [-6.16, 2.99, 35.33], [-10.42, 2.98, 35.42], [-12.39, 1.51, 34.52], [-8.44, 1.51, 34.52], [-4.17, 1.51, 34.4], [-7.36, 3.02, 33.48], [-0.98, 3.02, 33.48], [-2.18, 4.46, 32.46], [-6.15, 4.46, 32.46], [-10.42, 4.46, 32.69], [-12.34, 2.98, 31.78], [-8.48, 2.98, 31.78], [-4.17, 2.81, 31.83], [-7.54, 1.51, 30.67], [-0.8, 1.51, 30.67], [-2.04, 3.0, 30.03], [-6.31, 3.0, 30.03], [-4.17, 1.66, 29.16]], "relaxed_positions_A": [[-8.33, 5.47, 7.47], [-6.24, 4.23, 6.81], [-6.24, 2.93, 9.03], [-8.32, 1.47, 9.13], [-8.32, 5.87, 11.22], [-6.24, 4.38, 11.16], [-6.24, 2.94, 13.27], [-8.32, 1.47, 13.27], [-8.32, 0.0, 15.35], [-6.24, 4.41, 15.35], [-6.24, 2.94, 17.43], [-8.32, 1.47, 17.43], [-8.32, 0.0, 19.51], [-6.24, 4.41, 19.51], [-6.24, 2.94, 21.59], [-8.32, 1.47, 21.59], [-8.39, 0.02, 23.7], [-6.28, 4.43, 23.67], [-6.38, 2.86, 25.66], [-8.42, 1.41, 25.83], [-8.44, 5.81, 27.95], [-6.28, 4.15, 27.9], [-4.16, 5.47, 7.47], [-2.08, 4.23, 6.81], [-2.08, 2.93, 9.03], [-4.16, 1.47, 9.13], [-4.16, 5.87, 11.22], [-2.08, 4.38, 11.16], [-2.08, 2.94, 13.27], [-4.16, 1.47, 13.27], [-4.16, 0.0, 15.35], [-2.08, 4.41, 15.35], [-2.08, 2.94, 17.43], [-4.16, 1.47, 17.43], [-4.16, 0.0, 19.51], [-2.08, 4.41, 19.51], [-2.08, 2.94, 21.59], [-4.16, 1.47, 21.59], [-4.16, 5.85, 23.61], [-2.05, 4.43, 23.67], [-1.96, 2.87, 25.67], [-4.17, 1.55, 25.61], [-4.2, 5.52, 27.23], [-2.1, 4.16, 27.9], [-0.0, 5.47, 7.47], [-10.41, 4.23, 6.81], [-10.4, 2.93, 9.03], [-12.48, 1.47, 9.13], [-12.48, 5.87, 11.22], [-10.4, 4.38, 11.16], [-10.41, 2.94, 13.27], [0.0, 1.47, 13.27], [0.0, 0.0, 15.35], [-10.41, 4.41, 15.35], [-10.41, 2.94, 17.43], [0.0, 1.47, 17.43], [0.0, 0.0, 19.51], [-10.41, 4.41, 19.51], [-10.41, 2.94, 21.59], [0.0, 1.47, 21.59], [-12.43, 0.02, 23.7], [-10.41, 4.37, 23.71], [-10.41, 3.07, 25.94], [-12.4, 1.42, 25.83], [-12.4, 5.81, 27.95], [-10.42, 4.24, 28.2], [-10.41, 1.51, 43.64], [-12.26, 0.04, 42.43], [-8.56, 0.04, 42.44], [-7.21, 1.51, 41.95], [-1.12, 1.51, 41.95], [-2.16, 0.04, 40.9], [-6.19, 0.04, 40.9], [-10.41, 0.04, 40.68], [-12.46, 4.45, 39.94], [-8.36, 4.45, 39.93], [-4.17, 4.45, 40.13], [-7.14, 0.04, 39.1], [-1.2, 0.04, 39.11], [-2.24, 1.51, 38.07], [-6.1, 1.51, 38.08], [-10.41, 1.51, 38.22], [-12.4, 0.04, 37.26], [-8.42, 0.03, 37.26], [-4.17, 0.04, 37.18], [-7.29, 1.51, 36.32], [-1.04, 1.51, 36.32], [-2.18, 0.03, 35.37], [-6.16, 0.04, 35.37], [-10.41, 0.04, 35.46], [-12.37, 4.45, 34.54], [-8.45, 4.45, 34.54], [-4.17, 4.44, 34.36], [-7.35, 0.01, 33.52], [-0.98, 0.0, 33.52], [-2.11, 1.51, 32.65], [-6.23, 1.51, 32.65], [-10.41, 1.53, 32.65], [-12.38, 0.04, 31.82], [-8.45, 0.04, 31.82], [-4.17, 0.18, 31.84], [-7.55, 4.46, 30.72], [-0.79, 4.46, 30.72], [-1.97, 0.01, 29.88], [-6.37, 0.01, 29.87], [-4.17, 4.51, 29.92], [-10.41, 4.45, 43.64], [-12.26, 2.98, 42.43], [-8.56, 2.98, 42.44], [-7.21, 4.45, 41.95], [-1.12, 4.45, 41.95], [-2.16, 2.98, 40.9], [-6.19, 2.98, 40.9], [-10.41, 2.98, 40.68], [-12.46, 1.51, 39.94], [-8.36, 1.51, 39.93], [-4.17, 1.51, 40.13], [-7.14, 2.98, 39.1], [-1.2, 2.98, 39.11], [-2.24, 4.45, 38.07], [-6.1, 4.45, 38.08], [-10.41, 4.45, 38.22], [-12.4, 2.99, 37.26], [-8.42, 2.97, 37.26], [-4.17, 2.98, 37.18], [-7.29, 4.45, 36.32], [-1.04, 4.45, 36.32], [-2.18, 2.97, 35.37], [-6.16, 2.99, 35.37], [-10.41, 2.98, 35.46], [-12.38, 1.51, 34.56], [-8.44, 1.51, 34.55], [-4.17, 1.51, 34.42], [-7.36, 3.01, 33.52], [-0.98, 3.01, 33.52], [-2.2, 4.45, 32.53], [-6.14, 4.45, 32.53], [-10.41, 4.44, 32.66], [-12.39, 2.98, 31.8], [-8.44, 2.98, 31.8], [-4.17, 2.84, 31.78], [-7.49, 1.5, 30.7], [-0.85, 1.51, 30.7], [-2.11, 2.99, 30.06], [-6.23, 2.99, 30.06], [-4.17, 1.6, 29.15]], "largest_force_eV_per_A": 0.079}, "notes_on_the_results": {"warnings": ["The Fermi level has reached r²SCAN's own conduction band, whose carriers hold it back, so the barriers are less sure. The edges are read just behind the relaxed atoms."]}, "run_times": ["structure search with the learned potential PET-MAD and D3 (146 atoms): 222 s on 16 vCPUs (AMD EPYC).", "r²SCAN+rVV10 potentials and edges of a bulk crystal in our DFT code (2 atoms): 13 s on 16 vCPUs (Intel Xeon).", "HSE06 band edges of a bulk crystal in our DFT code (2 atoms): 19 s on 16 vCPUs (Intel Xeon).", "r²SCAN+rVV10 relaxation of a slab in our DFT code, 3 runs (66 to 146 atoms): 50 to 527 s each on 16 vCPUs (AMD EPYC, Intel Xeon).", "r²SCAN+rVV10 single point of a slab in our DFT code (146 atoms): 226 s on 60 vCPUs (AMD EPYC).", "r²SCAN+rVV10 single point of a slab in our DFT code, 2 runs (66 to 80 atoms): 65 to 92 s each on 16 vCPUs (AMD EPYC)."]}